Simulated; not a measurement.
{"formula": "NaSr3TaS6", "space_group": "R-3c", "property": "orbital make-up of the electronic states", "method": {"name": "r²SCAN, with Löwdin's projections of the states", "program": "our DFT code", "known_error": "In our tests on 61 crystals, our DFT code and VASP agreed within 0.05 eV on a centre and 1 point on a share nine times in ten, but another choice of orbitals often changes a share by 10 to 60% of itself, and typically moves a centre by 0.1 eV, or by 0.3 for an early metal's d and 0.7 for a metal's p."}, "notes": ["Our DFT code projects the states on free atoms' orbitals, made orthogonal by Löwdin's method, and our own script averages over energy, so counts and shares are approximate.", "A shell's centre is the mean energy of the middle 80% of its filled states, over all its element's atoms, and its marks are the means around their 10% and 90% points. Its count includes its share of the bonds, so a formally empty shell has one too.", "Energies are from the valence-band top, and states are counted down to −17 eV. A shell may have gaps between its marks, so its centre is a mean and needn't be a level. Weight in a distant band can pull a mark far out, and the centre too.", "The shares of the highest filled and the lowest empty state are means over any states that are degenerate with them. Those within 0.3 eV can differ, since a flatter band nearby can outweigh that state.", "The rest of the states lies in shells that aren't named, such as most elements' outer s, or in no orbital, as between the atoms. Most metals' empty p shells aren't projected on, so their neighbours' counts and shares take in part of that weight.", "The empty d shell of Sr is projected on for the shares, and not for the counts.", "The d shell of Sr is wide enough to take in part of the neighbours' states, so its weight in the filled states can be too high.", "These states are calculated without spin–orbit coupling, which would split Ta 5d.", "The remaining notes are on the crystal's structure and ground state.", "The gap in r²SCAN is typically 20 to 30% too narrow, by our tests.", "With spin–orbit coupling a gap in r²SCAN is usually too narrow, so it needn't be nearer the real one than the gap without."], "values": {"filled_shells": {"Ta 5d": {"electrons_per_atom": 3.5, "centre_eV": null, "lower_mark_eV": null, "upper_mark_eV": -2.2}, "S 3p": {"electrons_per_atom": 5.1, "centre_eV": -1.82, "lower_mark_eV": -3.5, "upper_mark_eV": -0.3}}, "shares_within_0.3_eV_of_the_valence_band_top_percent": {"S 3p": 93, "Sr 4d": 4, "Ta 5d": 1, "the rest": 2}, "shares_within_0.3_eV_of_the_conduction_band_bottom_percent": {"Ta 5d": 62, "S 3p": 18, "Sr 4d": 14, "the rest": 6}, "shares_of_the_highest_filled_state_percent": {"S 3p": 96, "Sr 4d": 2, "the rest": 1}, "shares_of_the_lowest_empty_state_percent": {"Ta 5d": 62, "Sr 4d": 17, "S 3p": 16, "the rest": 5}}, "structure": {"cell": {"a": 11.465, "c": 13.835}, "sites": [["Na", "6a", 0, 0, 0.25], ["Sr", "18e", 0.3735, 0, 0.25], ["Ta", "6b", 0, 0, 0], ["S", "36f", 0.0292, 0.1878, 0.3967]], "relaxed_in": "r²SCAN", "starting_structure": "a guess, made by putting other elements into another crystal's structure, and relaxing or resizing it with learned potentials"}, "ground_state": {"method": "r²SCAN", "program": "our DFT code", "energy_above_hull_meV_per_atom": 6, "magnetic_order": "none"}, "notes_on_the_results": {"notes": ["Part of Ta 5d lies far down, among the s bands, which pull its lower mark down to −10.1 eV, and can pull its centre too, which comes out at −3.63 eV, so neither is given as a value."]}, "run_times": {"this_property": ["Our DFT code, r²SCAN single point with density of states, 2 runs (22 atoms, 3×3×3 k-mesh, 7×7×7 k-mesh for the density of states): 19 to 37 s each on 16 vCPUs.", "Of these, the runs added for the analysis of the shells (methods run: r²SCAN) used 5.1 vCPU-minutes.", "Of these, the runs added for the analysis of the band edges (methods run: r²SCAN) used 9.9 vCPU-minutes.", "A calculation may also rest on runs that weren't added for it."]}}